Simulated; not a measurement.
{"formula": "Y2MnO2Se2", "space_group": "P-4m2", "property": "surface energy and band edges", "of": {"face": "(1 0 1)", "terminations": ["half a plane of Se, with Se at 0.48 Å and MnO at 1.13 Å beneath it as cut", "half a plane of Se, with O at 0.64 Å beneath it as cut"]}, "method": {"name": "r²SCAN on a slab", "program": "dft"}, "notes": ["The cut leaves half of one plane on each side, and a face that ends in a whole plane can have very different values.", "The cut breaks 10.6 Y–Se (3.23 Å), 5.3 Y–O (2.23 Å) and 2.7 Mn–Se (2.52 Å) bonds per nm², for the two new faces together.", "The slab's two sides differ, so its energy and stress are their means, and any pair of numbers is in the order of the terminations.", "The slab is bare and stoichiometric. A learned potential (PET-OMat) chose its cut.", "The remaining notes are on the crystal's structure and ground state.", "r²SCAN can choose the wrong magnetic order, or give one to a crystal that really has none."], "caution": "Some of these results are doubtful; see the notes after them.", "structure": {"cell": {"a": 3.857, "c": 8.95}, "sites": [["Y", "2g", 0, 0.5, 0.3753], ["Mn", "1a", 0, 0, 0], ["O", "1c", 0.5, 0.5, 0.5], ["O", "1d", 0, 0, 0.5], ["Se", "2g", 0, 0.5, 0.8184]], "relaxed_in": "r²SCAN", "starting_structure": "a guess, made by putting other elements into another crystal's structure, and relaxing or resizing it with learned potentials", "slab": {"atoms": 70, "thickness_A": 17.7, "surface_cell": {"a": 7.71, "b": 9.75, "gamma": 90.0}}}, "values": {"mean_surface_energy_J_per_m2": null, "ionisation_energy_eV": null, "electron_affinity_eV": null}, "ground_state": {"method": "r²SCAN", "program": "dft", "energy_above_hull_meV_per_atom": 17, "magnetic_order": "antiferromagnetic"}, "notes_on_the_results": {"notes": ["As cut, the slab has an electric field inside, from a polar cut or from charge that passes between its sides, and it wasn't relaxed. Another termination of this face needn't have one. Such a field tilts a slab's levels, and makes its energy depend on its thickness. So its figures are unreliable, and none is given as a value.", "The remaining notes are on the crystal's structure and ground state.", "Learned potentials relaxed some other structures of this formula and put them higher, and DFT didn't calculate them, so one may still be lower.", "Without a U, the gap in r²SCAN of a compound with moments on an open d shell can be several times too narrow."], "on_the_method": {"known_error": "None applies, since it gives no value."}}, "run_times": {"this_property": ["The learned potential PET-OMat, first guess at the structure, which DFT may not use (14 atoms): 7 s on 4 vCPUs (Intel Xeon).", "The learned potential PET-OMat, screening and relaxations of candidate slabs, 7 runs: from 42 s (at most 96 atoms, 1 face) to 3.0 min (at most 96 atoms, 11 faces) on 16 vCPUs, summing to 10 min.", "r²SCAN single point, 23 runs (spin-polarised): from 16 s (14 atoms, 66 k-points) to 60 min (112 atoms, 32 k-points, cell with vacuum) on 16 vCPUs, summing to 2.7 h.", "r²SCAN single point, 4 runs (14 atoms, spin-polarised): from 25 s (48 k-points) to 2.1 min (120 k-points) on 4 vCPUs, summing to 5.0 min.", "r²SCAN single point, 3 runs (spin-polarised, cell with vacuum): from 10 min (112 atoms, 32 k-points) to 28 min (126 atoms, 24 k-points) on 32 vCPUs, summing to 54 min.", "r²SCAN relaxation in a fixed cell, 3 runs (spin-polarised, cell with vacuum): from 3.7 min (70 atoms, 6 k-points, 7 steps) to 17 min (112 atoms, 15 k-points, 4 steps) on 16 vCPUs (AMD EPYC), summing to 34 min.", "HSE06 single point with band energies (14 atoms, 32 k-points, bands at 2 k-points, spin-polarised): 44 s on 16 vCPUs (AMD EPYC).", "r²SCAN single point with band energies (14 atoms, 32 k-points, bands at 1 k-point, spin-polarised): 29 s on 4 vCPUs (Intel Xeon).", "HSE06 single point (70 atoms, 6 k-points, spin-polarised, cell with vacuum): 7.5 min on 32 vCPUs (AMD EPYC).", "Together these used 89 vCPU-hours.", "These runs were for 8 cuts of its faces together."]}}